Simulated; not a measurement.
{"property": "how strain changes a point defect's energies", "host": "rock-salt MgO", "formula": "MgO", "defect": "B on a site of Mg paired with Sc on a site of Mg", "symbol": "B_Mg–Sc_Mg", "method": "Plane-wave PAW DFT, in a supercell of 160 sites with one k-point away from Γ, Gaussian smearing of 0.01 eV and no symmetry, at 0 K and without vibrations, dispersion or spin–orbit coupling. Each charge starts from its own lowest site, structure and spin, which a search of many sites, rebonded shapes and random moves had found in r²SCAN and HSE06, without strain and with an older build. HSE06 relaxed the atoms to 0.005 eV/Å without strain, and to 0.01 at each strain of the series. DD-r²SCAN and r²SCAN each moved the atoms again, without strain. Each method has its own lattice and elastic constants, and its cutoff's middle is 510 eV in HSE06, 570 eV in DD-r²SCAN and 570 eV in r²SCAN. DD-r²SCAN is a dielectric-dependent global hybrid on r²SCAN, whose 33.3% of exact exchange is the inverse of r²SCAN's optical permittivity. G₀W₀ gives only the slope of the host's gap, on r²SCAN's orbitals and lattice and among 6×6×6 k-points. Each relaxed cell was searched for lower electronic states, with an open shell's net spin held. A strained one starts from the unstrained structure and magnetic order, so another form may come lower under strain. Dipoles come from the stress less the perfect supercell's, averaged over the defect's own symmetry. Charged formation energies have Kumagai and Oba's correction, with r²SCAN's static permittivity and its slope in the strain. Their dipoles take the band edge's own slope, in place of the program's estimated offset.", "known_error": "Against measurements, and as a share of their mean size, HSE06 missed the volumes of 12 dopants in Si, Ge, GaAs and diamond by 20% on average, the pressure shifts of 16 levels in Si, Ge, GaAs and InP by 19%, and the traceless dipoles of 6 defects in Si and diamond by 26%, with every clear sign right. Most of those levels' shifts are largely the band's own. No other host was checked, and so no oxide or nitride.", "definitions": "Strain and stress are positive in tension. The conventional cell's a lies along x and its b in the plane of x and y, and tensors are listed as xx, yy, zz, yz, xz and xy. The elastic dipole is minus the formation energy's slope in the strain, with the atoms' chemical potentials fixed. The relaxation volume is that energy's slope in the pressure, where 1 Å³ is 6.24 meV/GPa. It's the crystal's change of volume at a fixed number of sites. An atom's listed neighbours are only its nearest, and may leave out bonds that are over about a tenth longer. A charged defect's values depend on where its electrons go, and have the Fermi level tied to the valence band's top unless they name the conduction band. Where a strain splits either edge, dipoles and slopes take its mean, while the series takes the highest valence state and the lowest conduction one. Under biaxial strain the crystal is a film on the named plane with a free face, and under uniaxial stress a bar along the named direction with free sides, both by linear elasticity. Slopes are for the printed orientation under each equivalent plane or direction. The series takes at each sign the one that lowers the energy most, as if the defect could turn. Each charge is oriented and turned by itself, so the difference of two charges' printed slopes needn't be a level's.", "notes": ["By the search it can also take the charge -2 and -1, at which it wasn't strained.", "All the methods share a supercell and k-point that needn't have the host's symmetry. Where an unpaired electron has nearly equal orbitals to choose from, that can pick one or turn the dipole."], "host_crystal": {"space_group": "Fm-3m", "a_b_c_Å": {"HSE06": [4.202, 4.202, 4.202], "DD-r²SCAN": [4.166, 4.166, 4.166], "r²SCAN": [4.204, 4.204, 4.204]}, "volume_per_atom_Å3": {"HSE06": 9.27, "DD-r²SCAN": 9.04, "r²SCAN": 9.29}, "bulk_modulus_GPa": {"HSE06": 167, "DD-r²SCAN": 181, "r²SCAN": 167}, "elastic_constants_in_HSE06_GPa": {"C11": 306, "C12": 97, "C44": 155}, "band_gap_eV": {"HSE06": 6.55, "DD-r²SCAN": 8.94, "r²SCAN": 5.69}, "gap_under_pressure_meV_per_GPa": {"HSE06": 64.5, "DD-r²SCAN": 64.7, "r²SCAN": 61.2, "G₀W₀": 73.0}, "dipole_to_add_per_unit_charge_for_the_conduction_band_in_HSE06_eV": [10.8, 10.8, 10.8, 0.0, 0.0, 0.0]}, "states": [{"charge": 2, "net_spin_μB": 0, "structure_in_HSE06": {"point_group_within_0.1_Å": "m", "in_words": "One B has 3 O at 1.40 Å, and lies 0.93 Å from a site of Mg, which in the perfect crystal has 6 neighbours at a mean 2.10 Å. One Sc has 6 O at 2.04 to 2.16 Å and 4 Mg at 2.95 Å, and lies on a site of Mg, which in the perfect crystal has 6 neighbours at a mean 2.10 Å. The host's other largest moves are O by 0.35 Å, O by 0.34 Å and O by 0.34 Å.", "nearest_atoms_Å": ["B -1.29 0.27 1.29", "Sc 1.29 -0.27 -1.29", "O -2.53 -0.18 0.83", "O -0.83 1.51 0.83", "O -0.83 -0.18 2.53", "O -0.75 -0.26 -1.48", "O 1.48 -0.26 0.75", "O 1.34 -2.36 -1.34", "O 1.31 1.83 -1.31", "O 3.44 -0.26 -1.36", "O 1.35 -0.26 -3.45", "Mg -0.79 1.81 -1.40", "Mg 1.40 1.81 0.80", "Mg -0.78 -2.37 -1.30", "Mg 1.30 -2.37 0.78"]}, "Bader_charges_and_volumes_in_HSE06": "B +2.40 e and 1.6 Å³; Sc +2.10 e and 7.9 Å³; the perfect host's Mg +1.74 e and 4.5 Å³; the perfect host's O -1.74 e and 14.1 Å³", "elastic_dipole_eV": {"HSE06": [8.1, 9.0, 8.1, 2.1, -1.7, -2.1], "DD-r²SCAN": [8.5, 9.4, 8.5, 2.2, -1.7, -2.2], "r²SCAN": [8.2, 9.1, 8.2, 2.1, -1.7, -2.1]}, "relaxation_volume_Å3": {"HSE06": 8.1, "DD-r²SCAN": 7.8, "r²SCAN": 8.2}, "relaxation_volume_with_the_Fermi_level_at_the_conduction_band_Å3": {"HSE06": 28.8, "DD-r²SCAN": 28.5, "r²SCAN": 27.8}, "slopes_of_the_formation_energy": {"meV_per_%_of_biaxial_strain": {"(0 0 1), (1 0 0)": {"HSE06": -120, "DD-r²SCAN": -128, "r²SCAN": -123}, "(0 1 0)": {"HSE06": -105, "DD-r²SCAN": -113, "r²SCAN": -109}}, "meV_per_%_of_strain_under_uniaxial_stress": {"[1 1 0], [0 1 -1]": {"HSE06": -35, "DD-r²SCAN": -36, "r²SCAN": -36}, "[1 -1 0], [0 1 1]": {"HSE06": -79, "DD-r²SCAN": -84, "r²SCAN": -81}, "[1 0 -1]": {"HSE06": -68, "DD-r²SCAN": -71, "r²SCAN": -69}, "[1 0 1]": {"HSE06": -32, "DD-r²SCAN": -35, "r²SCAN": -34}}}}, {"charge": 1, "net_spin_μB": 1, "structure_in_HSE06": {"point_group_within_0.04_Å": "m", "in_words": "One B has 3 O at 1.53 to 1.54 Å, and lies 0.69 Å from a site of Mg, which in the perfect crystal has 6 neighbours at a mean 2.10 Å. One Sc has 6 O at 2.04 to 2.19 Å and 4 Mg at 2.93 to 2.94 Å, and lies on a site of Mg, which in the perfect crystal has 6 neighbours at a mean 2.10 Å. The largest moments, in μB, are 0.52 on B.", "nearest_atoms_Å": ["B -1.21 0.21 1.21", "Sc 1.21 -0.21 -1.21", "O -2.67 -0.09 0.91", "O -0.91 -0.09 2.67", "O -0.91 1.69 0.91", "O -0.81 -0.20 -1.49", "O 1.49 -0.20 0.81", "O 1.28 -2.30 -1.28", "O 1.26 1.89 -1.26", "O 3.39 -0.20 -1.30", "O 1.30 -0.20 -3.39", "Mg -0.84 -2.30 -1.24", "Mg 1.24 -2.30 0.84", "Mg -0.86 1.87 -1.31", "Mg 1.31 1.87 0.86"]}, "Bader_charges_and_volumes_in_HSE06": "B +1.67 e and 4.8 Å³; Sc +2.10 e and 7.9 Å³", "elastic_dipole_eV": {"HSE06": [5.6, 6.8, 5.6, 3.0, -2.2, -3.0], "DD-r²SCAN": [5.9, 7.2, 5.9, 3.2, -2.2, -3.2], "r²SCAN": [5.7, 6.9, 5.7, 3.0, -2.2, -3.0]}, "relaxation_volume_Å3": {"HSE06": 5.8, "DD-r²SCAN": 5.6, "r²SCAN": 5.9}, "relaxation_volume_with_the_Fermi_level_at_the_conduction_band_Å3": {"HSE06": 16.1, "DD-r²SCAN": 16.0, "r²SCAN": 15.7}, "slopes_of_the_formation_energy": {"meV_per_%_of_biaxial_strain": {"(0 0 1), (1 0 0)": {"HSE06": -89, "DD-r²SCAN": -96, "r²SCAN": -91}, "(0 1 0)": {"HSE06": -69, "DD-r²SCAN": -75, "r²SCAN": -71}}, "meV_per_%_of_strain_under_uniaxial_stress": {"[1 1 0], [1 0 1], [0 1 -1]": {"HSE06": -10, "DD-r²SCAN": -11, "r²SCAN": -11}, "[1 -1 0], [0 1 1]": {"HSE06": -74, "DD-r²SCAN": -79, "r²SCAN": -75}, "[1 0 -1]": {"HSE06": -56, "DD-r²SCAN": -59, "r²SCAN": -57}}}}, {"charge": 0, "net_spin_μB": 0, "structure_in_HSE06": {"point_group_within_0.1_Å": "1", "in_words": "One B has 2 O at 1.46 to 1.49 Å, and lies 0.73 Å from a site of Mg, which in the perfect crystal has 6 neighbours at a mean 2.10 Å. One Sc has 4 O at 2.01 to 2.14 Å, 2 O at 2.48 to 2.49 Å, 1 B at 2.63 Å and 4 Mg at 2.78 to 2.84 Å, and lies 0.48 Å from a site of Mg, which in the perfect crystal has 6 neighbours at a mean 2.10 Å. The host's other largest moves are O by 0.52 Å, O by 0.41 Å and O by 0.34 Å.", "nearest_atoms_Å": ["B -0.99 0.33 0.80", "Sc 0.99 -0.33 -0.80", "O -0.93 1.76 1.07", "O -2.39 -0.14 0.92", "O -0.89 -0.42 -1.51", "O 1.65 -0.41 1.09", "O 1.27 1.74 -1.09", "O 1.29 -2.43 -1.09", "O 1.32 -0.34 -3.26", "O 3.46 -0.34 -1.11", "Mg -0.83 1.77 -1.26", "Mg 1.36 1.71 1.05", "Mg -0.82 -2.48 -1.12", "Mg 1.31 -2.47 1.04"]}, "Bader_charges_and_volumes_in_HSE06": "B +1.05 e and 7.3 Å³; Sc +1.98 e and 8.5 Å³", "elastic_dipole_eV": {"HSE06": [9.1, 8.7, 16.3, 1.7, 7.0, -5.1], "DD-r²SCAN": [9.6, 9.2, 17.1, 1.9, 7.7, -5.5], "r²SCAN": [9.0, 8.4, 15.8, 1.6, 7.2, -5.1]}, "relaxation_volume_Å3": {"HSE06": 10.9, "DD-r²SCAN": 10.6, "r²SCAN": 10.6}, "slopes_of_the_formation_energy": {"meV_per_%_of_biaxial_strain": {"(0 0 1)": {"HSE06": -75, "DD-r²SCAN": -85, "r²SCAN": -77}, "(0 1 0)": {"HSE06": -199, "DD-r²SCAN": -212, "r²SCAN": -197}, "(1 0 0)": {"HSE06": -191, "DD-r²SCAN": -206, "r²SCAN": -187}}, "meV_per_%_of_strain_under_uniaxial_stress": {"[1 1 0]": {"HSE06": 18, "DD-r²SCAN": 18, "r²SCAN": 17}, "[1 -1 0]": {"HSE06": -89, "DD-r²SCAN": -98, "r²SCAN": -90}, "[1 0 -1]": {"HSE06": -21, "DD-r²SCAN": -18, "r²SCAN": -18}, "[0 1 1]": {"HSE06": -109, "DD-r²SCAN": -116, "r²SCAN": -105}, "[1 0 1]": {"HSE06": -168, "DD-r²SCAN": -181, "r²SCAN": -169}, "[0 1 -1]": {"HSE06": -73, "DD-r²SCAN": -77, "r²SCAN": -72}}}}], "levels": [{"transition": "(+2/+1)", "above_the_valence_band_eV": {"HSE06": 5.34, "DD-r²SCAN": 6.38, "r²SCAN": 4.39}, "growth_of_its_distance_from_the_valence_band_meV_per_GPa": {"HSE06": -14, "DD-r²SCAN": -13, "r²SCAN": -15}, "growth_of_its_distance_from_the_conduction_band_meV_per_GPa": {"HSE06": 79, "DD-r²SCAN": 78, "r²SCAN": 76}}, {"transition": "(+1/0)", "above_the_valence_band_eV": {"HSE06": 5.77, "DD-r²SCAN": 7.22, "r²SCAN": 5.02}, "growth_of_its_distance_from_the_valence_band_meV_per_GPa": {"HSE06": 32, "DD-r²SCAN": 31, "r²SCAN": 30}, "growth_of_its_distance_from_the_conduction_band_meV_per_GPa": {"HSE06": 32, "DD-r²SCAN": 34, "r²SCAN": 31}}], "agreement_of_the_methods": "Each of the defect's volumes and slopes has 3 methods. Of the 29 that aren't close to zero, they agree on every sign, and their range is a median 7% of the largest size. They agree on the order of the charges' volumes.", "series_in_HSE06": {"hydrostatic_pressure": {"volume_change_%": [-1.5, 0.0, 1.5], "pressure_GPa": [2.59, 0.0, -2.42], "band_gap_eV": [6.718, 6.554, 6.395], "charge_+2": {"change_in_formation_energy_meV": [123, 0, -125], "the_same_at_the_conduction_band_meV": [450, 0, -444], "mean_distance_from_B_to_its_3_nearest_O_Å": [1.399, 1.399, 1.399], "mean_distance_from_Sc_to_its_6_nearest_O_Å": [2.091, 2.099, 2.107]}, "charge_+1": {"change_in_formation_energy_meV": [90, 0, -90], "the_same_at_the_conduction_band_meV": [253, 0, -250], "mean_distance_from_B_to_its_3_nearest_O_Å": [1.529, 1.53, 1.53], "mean_distance_from_Sc_to_its_6_nearest_O_Å": [2.097, 2.105, 2.113]}, "charge_0": {"change_in_formation_energy_meV": [169, 0, -173], "mean_distance_from_B_to_its_2_nearest_O_Å": [1.477, 1.472, 1.467], "mean_distance_from_Sc_to_its_4_nearest_O_Å": [2.061, 2.067, 2.074]}, "(+2/+1)_above_the_valence_band_eV": [5.311, 5.345, 5.38], "(+1/0)_above_the_valence_band_eV": [5.854, 5.774, 5.692]}, "biaxial_strain_on_(0 0 1)_unless_another_is_named": {"strain_%": [-2.0, -1.0, 0.0, 1.0, 2.0], "stress_GPa": [-7.76, -3.63, 0.0, 3.2, 6.02], "volume_change_per_unit_strain": 1.36, "band_gap_eV": [6.792, 6.671, 6.554, 6.392, 6.232], "rise_of_the_valence_top_beyond_its_mean_slope_meV": [51, 29, 0, 15, 28], "charge_+2": {"plane": ["(0 1 0)", "(0 1 0)", null, "(0 0 1)", "(0 0 1)"], "change_in_formation_energy_meV": [289, 155, 0, -92, -195], "the_same_at_the_conduction_band_meV": [764, 388, 0, -416, -840], "mean_distance_from_B_to_its_3_nearest_O_Å": [1.398, 1.398, 1.399, 1.399, 1.399], "mean_distance_from_Sc_to_its_6_nearest_O_Å": [2.084, 2.091, 2.099, 2.106, 2.114]}, "charge_+1": {"plane": ["(0 1 0)", "(0 1 0)", null, "(0 0 1)", "(0 0 1)"], "change_in_formation_energy_meV": [179, 95, 0, -76, -158], "the_same_at_the_conduction_band_meV": [416, 211, 0, -238, -481], "mean_distance_from_B_to_its_3_nearest_O_Å": [1.528, 1.529, 1.53, 1.529, 1.528], "mean_distance_from_Sc_to_its_6_nearest_O_Å": [2.089, 2.097, 2.105, 2.112, 2.12]}, "charge_0": {"plane": ["(0 0 1)", "(0 0 1)", null, "(0 1 0)", "(0 1 0)"], "change_in_formation_energy_meV": [112, 66, 0, -203, -417], "mean_distance_from_B_to_its_2_nearest_O_Å": [1.464, 1.469, 1.472, 1.465, 1.457], "mean_distance_from_Sc_to_its_4_nearest_O_Å": [2.051, 2.059, 2.067, 2.067, 2.067]}, "(+2/+1)_above_the_valence_band_eV": [5.235, 5.285, 5.345, 5.361, 5.381], "(+1/0)_above_the_valence_band_eV": [5.708, 5.746, 5.774, 5.647, 5.515]}, "uniaxial_stress_along_[1 1 0]_unless_another_is_named": {"strain_%": [-1.0, 0.0, 1.0], "stress_GPa": [-3.36, 0.0, 3.15], "volume_change_per_unit_strain": 0.65, "band_gap_eV": [6.59, 6.554, 6.438], "rise_of_the_valence_top_beyond_its_mean_slope_meV": [33, 0, 45], "charge_+2": {"direction": ["[1 0 1]", null, "[1 -1 0]"], "change_in_formation_energy_meV": [94, 0, 11], "the_same_at_the_conduction_band_meV": [165, 0, -222], "mean_distance_from_B_to_its_3_nearest_O_Å": [1.398, 1.399, 1.398], "mean_distance_from_Sc_to_its_6_nearest_O_Å": [2.095, 2.099, 2.103]}, "charge_+1": {"direction": ["[1 0 1]", null, "[1 -1 0]"], "change_in_formation_energy_meV": [38, 0, -30], "the_same_at_the_conduction_band_meV": [74, 0, -146], "mean_distance_from_B_to_its_3_nearest_O_Å": [1.529, 1.53, 1.529], "mean_distance_from_Sc_to_its_6_nearest_O_Å": [2.099, 2.105, 2.109]}, "charge_0": {"direction": ["[1 1 0]", null, "[1 0 1]"], "change_in_formation_energy_meV": [-24, 0, -170], "mean_distance_from_B_to_its_2_nearest_O_Å": [1.469, 1.472, 1.47], "mean_distance_from_Sc_to_its_4_nearest_O_Å": [2.063, 2.067, 2.07]}, "(+2/+1)_above_the_valence_band_eV": [5.29, 5.345, 5.304], "(+1/0)_above_the_valence_band_eV": [5.712, 5.774, 5.634]}}, "run_times": ["HSE06 relaxation and search for lower states of the perfect supercell, in the DFT code (160 atoms): 27 s on one H100.", "HSE06 relaxation and search for lower states, in the DFT code, 3 runs (160 atoms): 30 to 38 s each on one H100.", "HSE06 relaxations and searches for lower states under strain of the perfect supercell, in the DFT code (160 atoms): 40 s on one H100.", "HSE06 relaxations and searches for lower states under strain of the perfect supercell, in the DFT code, 5 runs (160 atoms): 38 to 82 s each on one H200.", "HSE06 relaxations and searches for lower states under strain, in the DFT code, 3 runs (160 atoms): 153 to 192 s each on one H100.", "DD-r²SCAN relaxation and search for lower states of the perfect supercell, in the DFT code (160 atoms): 33 s on one H200.", "DD-r²SCAN relaxation and search for lower states, in the DFT code, 3 runs (160 atoms): 38 to 49 s each on one H100.", "r²SCAN relaxation and search for lower states of the perfect supercell, in the DFT code (160 atoms): 104 s on 8 vCPUs (AMD EPYC).", "r²SCAN relaxation and search for lower states, in the DFT code, 3 runs (160 atoms): 176 to 394 s each on 8 vCPUs (AMD EPYC 9755)."]}